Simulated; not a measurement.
{"subject": "A substitution in water: the Si–O bond of Si(OH)₃–OH, attacked in water by water, helped by H₂PO₄⁻, with 3 further water molecules", "context": "The molecule can be a dissolved product of etching. The etchant is met in phosphate buffers. Clusters and etchants are crossed systematically, so this needn't be a workable etch, and one step's rate isn't a film's etch rate.", "cluster_smiles": "O[Si:1](O)(O)[OH:2]", "etchant_smiles": "[OH2:3].[O-]P(O)(O)=O", "numbered_atoms": "1 is the centre, 2 leaves it, and 3 or an atom like it attacks. Protons on N, O, S and halogens are free to move, so the names are of the starting forms.", "total_charge": -1, "method": {"search": "A learned potential (OrbMol-v2), with a correction for the solvent that we fitted to DFT, searched at random for the complexes, intermediates and saddles, with protons passing directly or by way of the other molecules. It kept only paths on which the named etchant breaks the named bond, though a water may bind the centre too, and which leave the cluster's other bonds whole. So an attack by another of the molecules, on another bond or on a capping group may be faster. Most of that search ran on a quicker network that we taught to copy the potential, which then refined the lowest. All structures are closed shells, so no path by way of radicals, or of the solid's own electrons and holes, was searched.", "structures_and_vibrations": "B3LYP-D4 in PySCF, in a C-PCM continuum of water with SMD's radii (but at least 2 Å for metals), then converged the lowest candidates, followed each saddle downhill to both its ends by relaxations in short steps, and gave the vibrations, by differences of its forces. Its basis is def2-SVP on H to F, and def2-TZVP on heavier atoms without the main groups' f functions, with diffuse functions on N, chalcogens and halogens. Every structure, vibration and energy here is from DFT or beyond. ", "energies": "Final energies are single points by PySCF, in the def2-TZVPD basis with density fitting, in SMD's continuum of water at 25 °C, with SMD18's radii for Br and I and at least 2 Å for each metal. Elements past Kr have def2's scalar-relativistic core potentials, and there is no other relativity, no spin–orbit coupling and no counterpoise correction. The second continuum is C-PCM, with 1.2 times the van der Waals radii (1.32 Å for H, and at least 2.4 Å for metals) and no surface tensions. The values in a vacuum are on the same structures. There most ions with two or more negative charges don't bind their last electrons, which only the basis holds in.", "charges_and_bond_orders": "Charges, Wiberg's bond orders (both in intrinsic atomic orbitals) and frontier levels are ωB97M-V's in SMD. Atoms are numbered by their lines in that point's own structure, and angles are in degrees.", "free_energies": "A free energy adds to each method's energy the zero-point and thermal terms of a rigid rotor and harmonic oscillator, with Grimme's free-rotor entropy for soft modes, at 1 mol/L. Each state is the lowest arrangement that was found for it, with no symmetry number or entropy of conformers, so values are for one bond. Changes of conformer and of hydrogen bonds, the moves of protons away from an intermediate's centre or within the reactants' and products' complexes, and a metal's uptake of water are all taken to be fast.", "barriers_and_rates": "The barrier is the largest rise in free energy along the path, from the separate reactants, their complex, or any intermediate that is reached before that rise's top. B3LYP-D4, with estimated thermal terms, judges which minima off the path are so reached. But where such a minimum seemed deep enough to raise the barrier, and its way in lay within about 30 kJ/mol of that top, ωB97M-V at 25 °C settles it for all methods. Every method's barrier is along the path that is lowest by ωB97M-V, which needn't be its own lowest. Rates are Eyring's, with no tunnelling or recrossing. The continuum is that of pure water at 25 °C at every temperature, which is a rough stand-in for a hot or concentrated bath, and its own entropy is counted in the energy. Bringing molecules together costs a gas's entropy here, so a barrier from the separate reactants probably grows too fast with temperature, by roughly 15 kJ/mol in 100 K, and these rates give no reliable activation energy."}, "known_errors": "These calculations missed their check against measurements, in every method. On 31 measured rates of molecules in water, ωB97M-V's barriers are 13 kJ/mol (17%) off on average, which is over a hundredfold in rate. It orders 49 of 53 clearly different pairs of molecules' rates rightly, but its differences are about as far off as the measured ones are large. Against 19 etch rates of Si, Ge and their compounds, each taken as one site's barrier, it's 27 kJ/mol (30%) off, and orders only 16 of 21 clear pairs rightly, so it doesn't predict selectivities. Its 22 activation energies are 30 kJ/mol (51%) too low on average. No molecule tested an oxidation, fluoride's attack on Si, or any bond of Si or Ge but Si–O, and nothing tested HfO₂, ZrO₂, a low-k film or any III–V compound but AlN. For Si–O bonds, ωB97M-V's barriers are 13 kJ/mol (19%) too high on average for four methylsiloxanes with H₃O⁺ and OH⁻, but 30 (30%) too low against six etch rates of silica. Water's own path also runs in such a bath, so a barrier above water's doesn't mean that this etchant slows the step. In our own tests, three new searches in place of the one, with an earlier and less thorough way of following them up, moved 102 barriers by 4 kJ/mol (6%) on average, 13 of them by over 10, and by at most 26. Converging and vibrating the structures again in a triple-zeta basis on every atom moved 21 smaller cases' barriers by 1.2 kJ/mol (1.4%) on average, and by at most 4. The forces leave out the grid's response. Adding it, on a finer grid, moved 34 structures' free energies by 0.3 kJ/mol on average (0.4% of a typical barrier), and by at most 3.", "separate_reactants": {"about": "The zero of every level is the cluster alone at 1 mol/L, and the etchant together with its waters at 1 mol/L, each in the continuum.", "cluster": {"centre": "Si2", "centre's_charge": 1.97, "centre's_neighbours": [{"atoms": "Si2–O5", "group": "OH, which leaves", "length_ang": 1.635, "bond_order": 0.75, "charge": -0.92, "hydrogen_bonds_accepted": 0}, {"atoms": "Si2–O1", "group": "OH", "length_ang": 1.635, "bond_order": 0.75, "charge": -0.92, "hydrogen_bonds_accepted": 0, "angle_from_the_leaving_atom": 114}, {"atoms": "Si2–O3", "group": "OH", "length_ang": 1.635, "bond_order": 0.75, "charge": -0.92, "hydrogen_bonds_accepted": 0, "angle_from_the_leaving_atom": 101}, {"atoms": "Si2–O4", "group": "OH", "length_ang": 1.635, "bond_order": 0.75, "charge": -0.92, "hydrogen_bonds_accepted": 0, "angle_from_the_leaving_atom": 114}], "highest_filled_eV": -11.397, "lowest_empty_eV": 0.559}, "etchant_with_its_waters": {"molecules": "H₂PO₄⁻ + 4 H₂O", "highest_filled_eV": -10.223}}, "mechanism": "associative: the centre takes a new group, and the bond breaks afterwards", "lowest_path_found": [{"point": "the reactants' complex", "molecules": "SiH₄O₄ + H₂PO₄⁻ + 4 H₂O", "free_energy_at_25_C_kJ_per_mol": {"ωB97M-V": 1.9, "PBE0-D3(BJ)": -5.8, "r²SCAN-D4": -6.8, "LC-ωPBE-D3(BJ)": 0.3}, "energy_without_thermal_terms_by_ωB97M-V_kJ_per_mol": -52.9, "centre": "Si2", "centre's_charge": 1.94, "centre's_neighbours": [{"atoms": "Si2–O5", "group": "OH, which leaves", "length_ang": 1.631, "bond_order": 0.77, "charge": -0.95, "hydrogen_bonds_accepted": 0}, {"atoms": "Si2–O1", "group": "OH", "length_ang": 1.627, "bond_order": 0.77, "charge": -0.95, "hydrogen_bonds_accepted": 0, "angle_from_the_leaving_atom": 115}, {"atoms": "Si2–O3", "group": "OH", "length_ang": 1.64, "bond_order": 0.74, "charge": -0.92, "hydrogen_bonds_accepted": 0, "angle_from_the_leaving_atom": 108}, {"atoms": "Si2–O4", "group": "OH", "length_ang": 1.646, "bond_order": 0.71, "charge": -0.91, "hydrogen_bonds_accepted": 1, "angle_from_the_leaving_atom": 107}]}, {"point": "saddle 1", "what": "Between the two ends of its descents, Si2–O12 forms and H23 moves from O12 to O11.", "unstable_mode_per_cm": "533i", "that_mode_mostly_changes": ["O12–H23", "O11–H23"], "free_energy_at_25_C_kJ_per_mol": {"ωB97M-V": 57.0, "PBE0-D3(BJ)": 51.4, "r²SCAN-D4": 44.8, "LC-ωPBE-D3(BJ)": 54.2, "ωB97M-V in C-PCM": 48.9}, "energy_without_thermal_terms_by_ωB97M-V_kJ_per_mol": -3.5, "note": "By ωB97M-V, with the thermal terms, it lies under a neighbouring minimum, and so is no barrier from that side.", "centre": "Si2", "centre's_charge": 1.87, "centre's_neighbours": [{"atoms": "Si2–O5", "group": "OH, which leaves", "length_ang": 1.675, "bond_order": 0.71, "charge": -0.92, "hydrogen_bonds_accepted": 0}, {"atoms": "Si2–O1", "group": "OH", "length_ang": 1.683, "bond_order": 0.67, "charge": -0.88, "hydrogen_bonds_accepted": 1, "angle_from_the_leaving_atom": 120}, {"atoms": "Si2–O3", "group": "OH", "length_ang": 1.742, "bond_order": 0.58, "charge": -0.9, "hydrogen_bonds_accepted": 1, "angle_from_the_leaving_atom": 93}, {"atoms": "Si2–O4", "group": "OH", "length_ang": 1.693, "bond_order": 0.66, "charge": -0.89, "hydrogen_bonds_accepted": 1, "angle_from_the_leaving_atom": 119}, {"atoms": "Si2–O12", "group": "OH", "length_ang": 1.866, "bond_order": 0.46, "charge": -0.81, "hydrogen_bonds_accepted": 1, "angle_from_the_leaving_atom": 91}], "other_changing_bonds": [{"atoms": "O11–H23", "length_ang": 1.154, "bond_order": 0.47}, {"atoms": "O12–H23", "length_ang": 1.267, "bond_order": 0.36}]}, {"point": "intermediate 1", "what": "an adduct", "molecules": "SiH₅O₅⁻ + H₃PO₄ + 3 H₂O", "free_energy_at_25_C_kJ_per_mol": {"ωB97M-V": 59.1, "PBE0-D3(BJ)": 54.0, "r²SCAN-D4": 48.3, "LC-ωPBE-D3(BJ)": 56.7, "ωB97M-V in C-PCM": 48.4}, "energy_without_thermal_terms_by_ωB97M-V_kJ_per_mol": -5.7, "centre": "Si2", "centre's_charge": 1.86, "centre's_neighbours": [{"atoms": "Si2–O5", "group": "OH, which leaves", "length_ang": 1.682, "bond_order": 0.7, "charge": -0.92, "hydrogen_bonds_accepted": 0}, {"atoms": "Si2–O1", "group": "OH", "length_ang": 1.691, "bond_order": 0.65, "charge": -0.87, "hydrogen_bonds_accepted": 1, "angle_from_the_leaving_atom": 119}, {"atoms": "Si2–O3", "group": "OH", "length_ang": 1.767, "bond_order": 0.56, "charge": -0.9, "hydrogen_bonds_accepted": 1, "angle_from_the_leaving_atom": 94}, {"atoms": "Si2–O4", "group": "OH", "length_ang": 1.701, "bond_order": 0.65, "charge": -0.89, "hydrogen_bonds_accepted": 1, "angle_from_the_leaving_atom": 120}, {"atoms": "Si2–O12", "group": "OH", "length_ang": 1.799, "bond_order": 0.51, "charge": -0.86, "hydrogen_bonds_accepted": 1, "angle_from_the_leaving_atom": 90}]}, {"point": "saddle 2", "what": "Between the two ends of its descents, H22 moves from O10 to O5.", "unstable_mode_per_cm": "319i", "that_mode_mostly_changes": ["O5–H22", "O10–H22"], "free_energy_at_25_C_kJ_per_mol": {"ωB97M-V": 59.4, "PBE0-D3(BJ)": 54.3, "r²SCAN-D4": 49.9, "LC-ωPBE-D3(BJ)": 56.8, "ωB97M-V in C-PCM": 53.4}, "energy_without_thermal_terms_by_ωB97M-V_kJ_per_mol": -0.7, "centre": "Si2", "centre's_charge": 1.87, "centre's_neighbours": [{"atoms": "Si2–O5", "group": "OH, which leaves", "length_ang": 1.801, "bond_order": 0.51, "charge": -0.83, "hydrogen_bonds_accepted": 1}, {"atoms": "Si2–O1", "group": "OH", "length_ang": 1.682, "bond_order": 0.7, "charge": -0.93, "hydrogen_bonds_accepted": 0, "angle_from_the_leaving_atom": 89}, {"atoms": "Si2–O3", "group": "OH", "length_ang": 1.692, "bond_order": 0.67, "charge": -0.88, "hydrogen_bonds_accepted": 1, "angle_from_the_leaving_atom": 88}, {"atoms": "Si2–O4", "group": "OH", "length_ang": 1.744, "bond_order": 0.6, "charge": -0.96, "hydrogen_bonds_accepted": 0, "angle_from_the_leaving_atom": 178}, {"atoms": "Si2–O12", "group": "OH", "length_ang": 1.722, "bond_order": 0.6, "charge": -0.85, "hydrogen_bonds_accepted": 2, "angle_from_the_leaving_atom": 88}], "other_changing_bonds": [{"atoms": "O5–H22", "length_ang": 1.308, "bond_order": 0.33}, {"atoms": "O10–H22", "length_ang": 1.125, "bond_order": 0.51}]}, {"point": "intermediate 2", "what": "an adduct", "molecules": "SiH₆O₅ + H₂PO₄⁻ + 3 H₂O", "free_energy_at_25_C_kJ_per_mol": {"ωB97M-V": 48.7, "PBE0-D3(BJ)": 46.2, "r²SCAN-D4": 43.5, "LC-ωPBE-D3(BJ)": 48.3, "ωB97M-V in C-PCM": 45.5}, "energy_without_thermal_terms_by_ωB97M-V_kJ_per_mol": -18.0, "centre": "Si2", "centre's_charge": 1.89, "centre's_neighbours": [{"atoms": "Si2–O5", "group": "OH₂, which leaves", "length_ang": 1.917, "bond_order": 0.39, "charge": -0.72, "hydrogen_bonds_accepted": 0}, {"atoms": "Si2–O1", "group": "OH", "length_ang": 1.72, "bond_order": 0.63, "charge": -0.96, "hydrogen_bonds_accepted": 0, "angle_from_the_leaving_atom": 176}, {"atoms": "Si2–O3", "group": "OH", "length_ang": 1.685, "bond_order": 0.67, "charge": -0.89, "hydrogen_bonds_accepted": 1, "angle_from_the_leaving_atom": 86}, {"atoms": "Si2–O4", "group": "OH", "length_ang": 1.67, "bond_order": 0.71, "charge": -0.92, "hydrogen_bonds_accepted": 0, "angle_from_the_leaving_atom": 87}, {"atoms": "Si2–O12", "group": "OH", "length_ang": 1.683, "bond_order": 0.66, "charge": -0.88, "hydrogen_bonds_accepted": 1, "angle_from_the_leaving_atom": 84}]}, {"point": "saddle 3", "what": "Between the two ends of its descents, Si2–O5 breaks.", "unstable_mode_per_cm": "151i", "that_mode_mostly_changes": ["Si2–O5"], "free_energy_at_25_C_kJ_per_mol": {"ωB97M-V": 53.3, "PBE0-D3(BJ)": 56.9, "r²SCAN-D4": 53.2, "LC-ωPBE-D3(BJ)": 57.9, "ωB97M-V in C-PCM": 53.7}, "energy_without_thermal_terms_by_ωB97M-V_kJ_per_mol": -9.2, "centre": "Si2", "centre's_charge": 1.91, "centre's_neighbours": [{"atoms": "Si2–O5", "group": "OH₂, which leaves", "length_ang": 2.308, "bond_order": 0.21, "charge": -0.76, "hydrogen_bonds_accepted": 0}, {"atoms": "Si2–O1", "group": "OH", "length_ang": 1.654, "bond_order": 0.72, "charge": -0.92, "hydrogen_bonds_accepted": 0, "angle_from_the_leaving_atom": 77}, {"atoms": "Si2–O3", "group": "OH", "length_ang": 1.63, "bond_order": 0.78, "charge": -0.93, "hydrogen_bonds_accepted": 0, "angle_from_the_leaving_atom": 83}, {"atoms": "Si2–O4", "group": "OH", "length_ang": 1.682, "bond_order": 0.68, "charge": -0.94, "hydrogen_bonds_accepted": 0, "angle_from_the_leaving_atom": 174}, {"atoms": "Si2–O12", "group": "OH", "length_ang": 1.683, "bond_order": 0.65, "charge": -0.85, "hydrogen_bonds_accepted": 2, "angle_from_the_leaving_atom": 81}]}, {"point": "the products' complex", "molecules": "SiH₄O₄ + H₂PO₄⁻ + 4 H₂O", "free_energy_at_25_C_kJ_per_mol": {"ωB97M-V": 11.4, "PBE0-D3(BJ)": 3.7}, "energy_without_thermal_terms_by_ωB97M-V_kJ_per_mol": -51.1, "centre": "Si2", "centre's_charge": 1.94, "centre's_neighbours": [{"atoms": "Si2–O5", "group": "OH₂, which leaves", "length_ang": 3.637, "bond_order": 0, "charge": -0.75, "hydrogen_bonds_accepted": 2}, {"atoms": "Si2–O1", "group": "OH", "length_ang": 1.634, "bond_order": 0.75, "charge": -0.91, "hydrogen_bonds_accepted": 0}, {"atoms": "Si2–O3", "group": "OH", "length_ang": 1.628, "bond_order": 0.77, "charge": -0.94, "hydrogen_bonds_accepted": 0}, {"atoms": "Si2–O4", "group": "OH", "length_ang": 1.648, "bond_order": 0.72, "charge": -0.91, "hydrogen_bonds_accepted": 1}, {"atoms": "Si2–O12", "group": "OH", "length_ang": 1.637, "bond_order": 0.74, "charge": -0.92, "hydrogen_bonds_accepted": 1}]}], "barrier": {"at_25_C_kJ_per_mol": {"ωB97M-V": 59.4, "PBE0-D3(BJ)": 62.7, "r²SCAN-D4": 60.0, "LC-ωPBE-D3(BJ)": 57.9, "ωB97M-V in C-PCM": 59.6}, "range_over_the_methods_kJ_per_mol": 4.8, "that_range_as_percent_of_ωB97M-V's_barrier": 8, "by_ωB97M-V_it_runs": "from the separate reactants to saddle 2", "its_parts_by_ωB97M-V_kJ_per_mol": {"energy_in_a_vacuum": -66.4, "the_continuum": 65.7, "zero_point_energy": 5.4, "thermal_enthalpy": -3.9, "minus_T_times_entropy": 58.6}, "the_same_rise_by_the_structures'_B3LYP-D4_kJ_per_mol": 57.3}, "rates": [{"celsius": 25, "barrier_by_ωB97M-V_kJ_per_mol": 59.4, "log10_of_the_rate_per_second_with_1_mol_per_L_of_etchant": {"ωB97M-V": 2.4, "PBE0-D3(BJ)": 1.8, "r²SCAN-D4": 2.3, "LC-ωPBE-D3(BJ)": 2.7, "ωB97M-V in C-PCM": 2.4}, "log10_of_the_dilute_rate_constant_from_the_separate_reactants_by_ωB97M-V_L_per_mol_s": 2.4}, {"celsius": 80, "barrier_by_ωB97M-V_kJ_per_mol": 70.7, "log10_of_the_rate_per_second_with_1_mol_per_L_of_etchant": {"ωB97M-V": 2.4, "PBE0-D3(BJ)": 2.9, "r²SCAN-D4": 3.5, "LC-ωPBE-D3(BJ)": 2.8, "ωB97M-V in C-PCM": 3.3}}, {"celsius": 160, "barrier_by_ωB97M-V_kJ_per_mol": 87.3, "log10_of_the_rate_per_second_with_1_mol_per_L_of_etchant": {"ωB97M-V": 2.4, "PBE0-D3(BJ)": 3.0, "r²SCAN-D4": 3.5, "LC-ωPBE-D3(BJ)": 2.7, "ωB97M-V in C-PCM": 3.1}}], "other_saddles_or_held_points": {"about": "These are the structures' own B3LYP-D4 energies, with no thermal terms, above the reactants' complex. None is on the paths above.", "list": [{"between": ["the products' complex", "intermediate 1"], "is_a_saddle": true, "energy_kJ_per_mol": 88.1, "changing_bonds_ang": ["Si–O 1.84", "O–H 1.47", "O–H 1.26", "O–H 1.15", "O–H 1.05"]}]}, "starts_in_the_search": 10242, "series": ["Si–OH, with OH or OSiH₃ on the centre, in which what changes is the number of OSiH₃ groups on the centre", "Si–OH, with OH or F on the centre, in which what changes is the number of F groups on the centre", "Si(OH)₃ bound to a precursor's leftover group, in which what changes is the group that leaves", "Si–OH, with OH or CH₃ on the centre, in which what changes is the number of CH₃ groups on the centre", "Si(OH)₃–OH with each etchant"], "structures_ang": {"the separate cluster": ["O -0.570 -1.533 0.011", "Si 0.000 -0.001 0.001", "O -1.111 1.107 -0.460", "O 1.263 -0.134 -1.029", "O 0.416 0.558 1.480", "H -1.345 -1.737 0.555", "H -1.536 1.007 -1.324", "H 1.793 0.654 -1.218", "H 1.091 0.079 1.984"], "the reactants' complex": ["O 0.279 -1.715 -2.753", "Si 0.135 -0.101 -2.898", "O 0.814 0.213 -4.357", "O 0.908 0.662 -1.661", "O -1.395 0.464 -2.932", "O -0.292 -2.676 -0.336", "O -1.134 -0.540 1.036", "P -1.713 0.785 0.580", "O -0.517 1.800 0.255", "O -2.418 1.514 1.805", "O -2.674 0.716 -0.573", "O 2.586 -0.485 0.032", "O 1.123 -0.235 2.395", "O -0.615 1.542 3.787", "H 0.080 -2.114 -1.858", "H 0.744 1.111 -4.711", "H 1.580 0.176 -1.098", "H -1.903 0.552 -2.079", "H 0.523 -2.939 0.119", "H -0.618 -1.880 0.164", "H 0.068 1.457 -0.479", "H -1.809 1.567 2.601", "H 2.125 -0.415 0.904", "H 2.688 -1.437 -0.121", "H 0.270 -0.433 1.913", "H 1.284 -1.003 2.964", "H -0.223 2.422 3.903", "H 0.104 0.992 3.399"], "saddle 1": ["O -0.503 -0.420 1.105", "Si 1.076 0.137 1.273", "O 0.513 1.771 1.489", "O 1.988 0.577 -0.083", "O 1.825 0.111 2.771", "O -1.164 2.709 -0.383", "O -0.698 -1.297 -2.721", "P -0.393 -2.508 -1.745", "O -0.749 -3.777 -2.430", "O -1.297 -2.316 -0.456", "O 1.083 -2.389 -1.290", "O 1.624 -1.615 0.938", "O 0.233 1.067 -2.157", "O -2.759 1.160 1.213", "H -1.251 0.215 1.213", "H 1.218 2.400 1.695", "H 2.576 -0.113 -0.424", "H 2.351 -0.681 2.952", "H -0.484 2.475 0.310", "H -1.157 3.675 -0.456", "H -0.352 -0.381 -2.449", "H -0.996 -1.575 0.171", "H 1.334 -2.044 -0.218", "H 1.270 -2.265 1.564", "H -0.383 1.679 -1.693", "H 0.942 0.921 -1.487", "H -2.406 1.816 0.568", "H -3.441 0.669 0.731"], "intermediate 1": ["O -0.479 -0.466 1.087", "Si 1.116 0.068 1.264", "O 0.537 1.725 1.468", "O 2.034 0.561 -0.081", "O 1.828 -0.011 2.785", "O -1.154 2.624 -0.408", "O -0.705 -1.325 -2.686", "P -0.412 -2.556 -1.744", "O -0.786 -3.812 -2.438", "O -1.245 -2.373 -0.418", "O 1.102 -2.483 -1.344", "O 1.677 -1.609 0.929", "O 0.274 0.999 -2.152", "O -2.761 1.096 1.192", "H -1.224 0.172 1.192", "H 1.253 2.372 1.541", "H 2.633 -0.124 -0.414", "H 1.651 0.766 3.333", "H -0.480 2.388 0.293", "H -1.141 3.590 -0.481", "H -0.327 -0.411 -2.420", "H -0.943 -1.608 0.199", "H 1.342 -2.139 -0.374", "H 1.412 -2.254 1.600", "H -0.346 1.613 -1.695", "H 0.985 0.866 -1.480", "H -2.410 1.744 0.538", "H -3.431 0.587 0.713"], "saddle 2": ["O 1.459 0.202 2.468", "Si 1.223 0.847 0.932", "O 0.516 2.346 0.591", "O 2.794 1.604 0.955", "O -0.427 0.126 0.917", "O -1.802 3.360 -0.379", "O -0.776 -3.043 -1.344", "P -0.124 -3.246 0.085", "O -0.210 -4.670 0.485", "O -0.807 -2.271 1.081", "O 1.394 -2.794 -0.049", "O 1.630 -0.169 -0.397", "O -0.308 -0.678 -2.325", "O -2.288 0.807 -1.112", "H 0.710 -0.305 2.811", "H 1.176 3.052 0.532", "H 3.484 1.068 1.370", "H -1.040 0.423 0.210", "H -0.970 3.020 0.040", "H -2.345 3.681 0.357", "H -0.630 -2.121 -1.754", "H -0.616 -1.165 0.994", "H 1.523 -1.808 -0.190", "H 2.516 0.018 -0.742", "H -1.057 -0.120 -2.014", "H 0.432 -0.429 -1.723", "H -2.277 1.776 -0.905", "H -3.177 0.489 -0.896"], "intermediate 2": ["O 2.909 2.294 0.129", "Si 1.850 1.011 0.566", "O 0.418 1.892 0.441", "O 2.513 0.833 2.088", "O 0.737 -0.495 0.978", "O -1.880 1.171 -0.856", "O -1.237 -0.551 -2.731", "P -0.415 -1.827 -2.233", "O -0.795 -2.995 -3.081", "O -0.579 -1.950 -0.725", "O 1.123 -1.493 -2.532", "O 2.329 0.080 -0.752", "O -2.730 -1.065 0.609", "O -1.245 -0.189 2.707", "H 3.120 2.909 0.845", "H 0.576 2.819 0.209", "H 2.172 0.104 2.625", "H 0.034 -0.332 1.676", "H -2.343 0.531 -0.274", "H -1.060 1.417 -0.362", "H -1.434 0.138 -2.017", "H 0.273 -1.024 0.249", "H 1.547 -0.895 -1.853", "H 3.035 0.507 -1.261", "H -2.019 -1.520 0.083", "H -3.522 -1.620 0.550", "H -1.927 -0.498 2.061", "H -1.449 0.746 2.862"], "saddle 3": ["O 0.818 2.450 1.321", "Si 1.576 1.041 0.904", "O 1.784 -0.173 1.973", "O 3.141 1.650 0.816", "O -0.641 0.419 1.061", "O -2.438 2.221 -0.142", "O -1.475 -1.587 -2.447", "P -0.764 -2.442 -1.296", "O -0.888 -3.886 -1.649", "O -1.293 -1.990 0.052", "O 0.794 -2.049 -1.383", "O 1.329 0.536 -0.682", "O -0.981 0.999 -2.194", "O 0.170 -2.329 2.292", "H 1.429 3.194 1.432", "H 1.125 -0.905 2.083", "H 3.855 0.997 0.813", "H -1.245 1.091 0.683", "H -3.382 2.054 0.010", "H -2.326 3.177 -0.017", "H -1.358 -0.591 -2.349", "H -0.899 -0.438 0.633", "H 0.991 -1.122 -1.091", "H 2.074 0.764 -1.261", "H -1.595 1.454 -1.578", "H -0.154 0.910 -1.671", "H -0.375 -2.327 1.462", "H 0.727 -3.118 2.228"], "the products' complex": ["O 3.292 -1.622 -0.159", "Si 1.767 -1.036 -0.185", "O 0.835 -2.362 -0.334", "O 1.561 -0.014 -1.462", "O -1.787 -1.717 -0.558", "O -0.110 -1.433 3.120", "O -0.240 4.264 0.199", "P -0.098 2.832 -0.187", "O 1.315 2.656 -0.935", "O -1.206 2.518 -1.301", "O -0.186 1.785 0.907", "O 1.484 -0.200 1.194", "O -2.034 -0.114 1.552", "O -0.962 0.070 -2.383", "H 4.011 -1.036 0.120", "H -0.145 -2.230 -0.408", "H 0.681 -0.036 -1.926", "H -1.479 -0.591 2.209", "H 0.065 -1.040 3.989", "H 0.565 -1.038 2.522", "H -2.509 -2.360 -0.618", "H -1.157 1.604 -1.699", "H -1.457 0.642 1.277", "H 0.878 0.601 1.106", "H -1.234 -0.077 -3.302", "H -1.970 -1.147 0.247", "H 1.522 1.710 -1.149", "H -1.404 -0.629 -1.834"]}, "run_times": ["search by a learned potential (OrbMol-v2) plus a model of solvation (28 atoms): 692 s on 32 vCPUs (Intel Xeon).", "convergence of saddles, with the descents to their ends, by B3LYP-D4 in C-PCM water, in PySCF, 4 runs (28 atoms): 645 to 953 s each on 16 vCPUs (AMD EPYC, Intel Xeon).", "relaxation of the lowest candidates by B3LYP-D4 in C-PCM water, in PySCF, 4 runs (28 atoms): 426 to 582 s each on 16 vCPUs (Intel Xeon).", "vibrations by B3LYP-D4 in C-PCM water, in PySCF, 7 runs (28 atoms): 556 to 817 s each on 32 vCPUs (AMD EPYC).", "def2-TZVPD single points in PySCF, in four functionals in SMD water, and in ωB97M-V also in C-PCM and a vacuum, 8 runs (28 atoms): 607 to 815 s each on 8 vCPUs (AMD EPYC, Intel Xeon).", "search by a learned potential (OrbMol-v2) plus a model of solvation, 2 runs (3 to 9 atoms): 10 to 208 s each on 4 vCPUs (AMD EPYC).", "relaxation of the lowest candidates by B3LYP-D4 in C-PCM water, in PySCF, 2 runs (3 to 9 atoms): 17 to 57 s each on 4 vCPUs (AMD EPYC).", "vibrations by B3LYP-D4 in C-PCM water, in PySCF, 2 runs (3 to 9 atoms): 7 to 62 s each on 4 vCPUs (AMD EPYC).", "search by a learned potential (OrbMol-v2) plus a model of solvation (19 atoms): 856 s on 16 vCPUs (AMD EPYC).", "relaxation of the lowest candidates by B3LYP-D4 in C-PCM water, in PySCF (19 atoms): 188 s on 8 vCPUs (AMD EPYC).", "vibrations by B3LYP-D4 in C-PCM water, in PySCF (19 atoms): 264 s on 16 vCPUs (AMD EPYC).", "def2-TZVPD single points in PySCF, in four functionals in SMD water, and in ωB97M-V also in C-PCM and a vacuum, 3 runs (3 to 19 atoms): 18 to 377 s each on 4 vCPUs (AMD EPYC, Intel Xeon)."]}